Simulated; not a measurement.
{"formula": "Bi(CO3)F", "space_group": "P-62m", "property": "Raman spectrum", "method": {"name": "harmonic modes at Γ, from force constants, Born charges and Raman tensors by perturbation theory in r²SCAN, with Placzek's formula for a powder's areas at 532 nm and 300 K, off resonance", "program": "The DFT code, with our own scripts for the modes, their symmetries and their areas", "known_error": "In our tests on 40 insulators, half of 110 measured Raman lines were met within 1.4%, and nine in ten within 7%; none of those crystals had an imaginary mode at Γ."}, "notes": ["Strongest means of largest area. Widths aren't calculated, and a narrow line may stand taller.", "A mode whose frequency is imaginary or zero has no Raman strength.", "Only a few kinds of bond are examined in naming a mode's motion, so it may also stretch others.", "A negative frequency is an imaginary one.", "The vibrations are calculated without spin–orbit coupling, which can shift them with such heavy atoms.", "Stability away from Γ wasn't calculated.", "The remaining notes are on the crystal's structure and ground state.", "With spin–orbit coupling a gap in r²SCAN is usually too narrow, so it needn't be nearer the real one than the gap without."], "caution": "Some of these results are doubtful; see the notes after them.", "values": {"lines_allowed_by_symmetry": 22, "strongest_line_cm-1": null, "strongest_line_percent_of_area": null, "strongest_line_efficiency_1e-9_per_cm_per_sr": null, "total_efficiency_1e-9_per_cm_per_sr": null, "lines": [{"frequency_cm-1": -46, "symmetry": "E″", "area_percent_of_strongest": null, "kinetic_energy_and_motion": "Bi 61%, O 39%"}, {"frequency_cm-1": -29, "symmetry": "E′", "area_percent_of_strongest": null, "kinetic_energy_and_motion": "O 49%, Bi 28%"}, {"frequency_cm-1": 43, "symmetry": "E″", "area_percent_of_strongest": null, "kinetic_energy_and_motion": "O 62%, Bi 37%; turns CO₃ groups"}, {"frequency_cm-1": 105, "symmetry": "A1′", "area_percent_of_strongest": null, "kinetic_energy_and_motion": "Bi 63%, O 31%"}, {"frequency_cm-1": 106, "symmetry": "E′", "area_percent_of_strongest": null, "kinetic_energy_and_motion": "Bi 84%"}, {"frequency_cm-1": 159, "symmetry": "E′", "area_percent_of_strongest": null, "kinetic_energy_and_motion": "O 63%, C 16%; shifts CO₃ groups"}, {"frequency_cm-1": 168, "symmetry": "E″", "area_percent_of_strongest": null, "kinetic_energy_and_motion": "O 83%, C 17%; shifts CO₃ groups"}, {"frequency_cm-1": 177, "symmetry": "A1′", "area_percent_of_strongest": null, "kinetic_energy_and_motion": "O 52%, Bi 36%; shifts CO₃ groups"}, {"frequency_cm-1": 202, "symmetry": "E′", "area_percent_of_strongest": null, "kinetic_energy_and_motion": "O 80%; turns CO₃ groups"}, {"frequency_cm-1": 256, "symmetry": "E″", "area_percent_of_strongest": null, "kinetic_energy_and_motion": "O 98%; turns CO₃ groups"}, {"frequency_cm-1": 263, "symmetry": "E′", "area_percent_of_strongest": null, "kinetic_energy_and_motion": "F 94%; stretches Bi–F"}, {"frequency_cm-1": 333, "symmetry": "E′", "area_percent_of_strongest": null, "kinetic_energy_and_motion": "F 75%, O 21%; stretches Bi–F"}, {"frequency_cm-1": 412, "symmetry": "E′", "area_percent_of_strongest": null, "kinetic_energy_and_motion": "F 84%; stretches Bi–F"}, {"frequency_cm-1": 656, "symmetry": "E′", "area_percent_of_strongest": null, "kinetic_energy_and_motion": "O 91%; bends CO₃ groups"}, {"frequency_cm-1": 670, "symmetry": "A1′", "area_percent_of_strongest": null, "kinetic_energy_and_motion": "O 90%; bends CO₃ groups"}, {"frequency_cm-1": 714, "symmetry": "E″", "area_percent_of_strongest": null, "kinetic_energy_and_motion": "O 92%; bends CO₃ groups"}, {"frequency_cm-1": 851, "symmetry": "E′", "area_percent_of_strongest": null, "kinetic_energy_and_motion": "C 77%, O 23%; bends CO₃ groups"}, {"frequency_cm-1": 1108, "symmetry": "A1′", "area_percent_of_strongest": null, "kinetic_energy_and_motion": "O 99%; stretches C–O symmetrically"}, {"frequency_cm-1": 1109, "symmetry": "E′", "area_percent_of_strongest": null, "kinetic_energy_and_motion": "O 100%; stretches C–O symmetrically"}, {"frequency_cm-1": 1384, "symmetry": "A1′", "area_percent_of_strongest": null, "kinetic_energy_and_motion": "C 72%, O 28%; stretches C–O antisymmetrically"}, {"frequency_cm-1": 1438, "symmetry": "E″", "area_percent_of_strongest": null, "kinetic_energy_and_motion": "C 75%, O 25%; stretches C–O antisymmetrically"}, {"frequency_cm-1": 1441, "symmetry": "E′", "area_percent_of_strongest": null, "kinetic_energy_and_motion": "C 71%, O 28%; stretches C–O antisymmetrically"}], "optical_modes_by_where_symmetry_allows_them": {"Raman": "5A1′ + 6E″", "infrared": "6A2″", "Raman and infrared": "11E′", "neither Raman nor infrared": "2A1″ + 4A2′"}, "mean_electronic_permittivity": 4.17}, "structure": {"cell": {"a": 7.118, "c": 4.836}, "sites": [["Bi", "3f", 0.3235, 0, 0], ["C", "3g", 0.6077, 0, 0.5], ["O", "3g", 0.4258, 0, 0.5], ["O", "6i", 0.6931, 0, 0.2677], ["F", "1a", 0, 0, 0], ["F", "2c", "1/3", "2/3", 0]], "relaxed_in": "r²SCAN", "starting_structure": "a guess, made by putting other elements into another crystal's structure, and relaxing or resizing it with learned potentials"}, "ground_state": {"method": "r²SCAN", "program": "dft", "energy_above_hull_meV_per_atom": 13, "magnetic_order": "none"}, "notes_on_the_results": {"notes": ["Its lines under 50 cm⁻¹ aren't counted among the strongest, in the shares or in the efficiencies. They lie close to the laser's own line, and their areas go nearly as the inverse square of an unsure frequency. As calculated, and in percent of the strongest line above 50 cm⁻¹, the area is under 1 at 43 cm⁻¹.", "By the unsettled areas, the line of largest area above 50 cm⁻¹, at 1384 cm⁻¹ and of symmetry A1′, has an efficiency of 165 × 10⁻⁹ per cm and steradian, and 32% of the area of all the transverse lines above 50 cm⁻¹. Together, they have 517 × 10⁻⁹ per cm and steradian.", "The line at 256 cm⁻¹ is 69% as strong as the strongest, so the calculation's error could make them change places.", "No strongest line or area counts as a value, since the structure is unstable as calculated.", "In the vibration at 1384 cm⁻¹, with the largest move of an atom taken as 0.1 Å, the first-order changes of length include −0.07 to +0.14 Å for C–O (1.28 to 1.30 Å long).", "For the three strongest lines above 50 cm⁻¹ by the unsettled areas, the sites with at least 15% of the kinetic energy are: C (72%) in the A1′ line at 1384 cm⁻¹; O2 (98%) in the E″ line at 256 cm⁻¹; C (75%) and O2 (24%) in the E″ line at 1438 cm⁻¹. An element's sites are numbered in the structure's order.", "An imaginary frequency means that in r²SCAN the crystal would distort along that vibration. Moving the atoms along the vibration at 128i cm⁻¹ would lower the space group to P31m.", "Polar modes are given at their transverse frequencies, with only the Raman area that is scattered within about 15 cm⁻¹ of those. Their longitudinal and oblique waves scatter at other frequencies, up to 1565 cm⁻¹, and are left out of the lines, the total and the shares.", "An imaginary mode, A2″ at 128i cm⁻¹, isn't Raman-active, and so isn't among the lines.", "The remaining notes are on the crystal's structure and ground state.", "Without spin–orbit coupling, a wide gap in r²SCAN of an oxide of Bi is typically within about 10% of the measured edge of absorption."]}, "run_times": {"this_property": ["r²SCAN DFPT Γ-point phonons, permittivity and Born charges with their ground state (18 atoms, 80 k-points, further k-points of its own for the field's response): 31 s on 16 vCPUs (AMD EPYC).", "r²SCAN DFPT Raman tensors and χ⁽²⁾ with their ground state (18 atoms, 36 k-points, 80-point k-mesh for the density and further k-points of its own for the field's response): 2.6 min on 16 vCPUs (Intel Xeon).", "Together these used 50 vCPU-minutes."]}}